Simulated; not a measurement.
{"property": "local vibrational modes of a defect", "host": "β-Si₃N₄", "formula": "Si3N4", "defect": "C on a site of Si paired with Hf on a site of Si", "symbol": "C_Si–Hf_Si", "charge": "-1", "space_group_of_the_host": "P6_3/m", "series": ["Local modes of C on a site of Si paired with another defect, in β-Si₃N₄", "Local modes of C_Si–Hf_Si in β-Si₃N₄, by charge", "Local modes of C_Si–Hf_Si(-1) across hosts"], "method": "Every value is calculated by DFT, and not measured, in the plane-wave PAW program VASP 6.6.1, and is in the meta-GGA r²SCAN unless it's under another method's name. The cell has 84 sites, on the lattice of r²SCAN in our DFT code, with one mean-value k-point, a cutoff of 500 eV and the PAW files C_GW_new, Hf_sv_GW, N_GW_new and Si. Its charge has a uniform background, and its forces no correction for that. Each run began with a rough one in PBEsol, from neutral atoms, whose mismatch in charge can set off a BRMIX warning there. The form and spin that it starts from were the lowest at this charge in HSE06, in a search of many sites, shapes and spins in our DFT code, on an earlier build, in which this charge is stable for some Fermi levels. That leaves out states whose carrier spreads into the host's bands. Such a search misses a lower form in about 4% of cases. r²SCAN relaxed that start, and moved the light atom (C#1) by ±0.02 Å along three axes. The other force constants began as the perfect supercell's in r²SCAN, with guessed springs for new bonds. Those that a local mode needs were then calculated, by further moves along it, until at least 95% of it lay along calculated moves. That analysis is by our own code. To compare methods, the screened hybrid HSE06 and the GGAs PBEsol and RPBE were each set to relax the defect in that cell, and to move it there along the highest of those modes, up to three (only the highest of a degenerate set), allowing for a small change in their shape. All keep that one lattice. Each method's own would change its values. There is no dispersion term, spin–orbit coupling, temperature or zero-point expansion of the lattice.", "lab_check": "For modes of heavier atoms, r²SCAN passed a check against 45 measured lines in semiconductors, with none in an oxide. It found no mode for one. Its harmonic values of the rest were 2.0% off on average and 9% at worst, and its changes between defects in one host were 8% off, with the right sign in 269 of the 270 that were over 3%. HSE06 was about 2% off, and PBEsol and RPBE 3 to 4% too low. Over both H and heavier atoms, 45 isotope shifts were 4.6% off. Most of the measured lines were read in abstracts, reviews and tables, and no mode in a gap of the host's bands was among them.", "known_error": "In 95 defects in oxides, nitrides and other crystals with wide gaps, a cell of about twice this size changed local modes by 0.5% on average and 2.6% at most, but for one that relaxed otherwise. A 2×2×2 k-mesh changed those of about 120 defects by 0.2% on average and 3% at most. Harder PAW files at 950 eV changed 115 defects' modes by 0.5% on average and 7% at most. Moving every atom changed three defects' by at most 0.2%. A mode near a band's edge can count as local in one cell and not in another, and one can be missed if it's weakly localised, above all in a gap, or if it lies mostly on a displaced neighbour. Under 1,000 cm⁻¹ HSE06's values, which come from its forces, are now and then rough. ", "definitions": "A local mode here lies outside the perfect crystal's phonon bands (over 1% above their top, or in a gap and 2.5% clear of them), and has at least 30% of its kinetic energy on the light atoms and their neighbours. The defect's other atoms may have modes of their own, which are given apart, and only where they were calculated and lie over 2% above the bands. The point group is that of the atoms within about 3 Å of the defect, to 0.05 Å. Modes that it makes degenerate are given as one, at their mean, since the cell's shape and its k-points can split them, and can lower the point group too. Wavenumbers are harmonic unless they're called anharmonic, and are for each element's commonest isotope. Whether a mode shows in infrared absorption or Raman scattering isn't calculated. A light atom's force constants and own wavenumbers are with every other atom held, along its three principal axes, and aren't lines of a spectrum. Its quartiles are those of the wavenumbers among which its kinetic energy along that axis is shared once all atoms move. Inside the host's bands these are rough, since they rest mostly on the perfect crystal's force constants, and are no sharp lines. A small v is a vacancy.", "structure_in_r²SCAN": {"shape": "One C lies 0.80 Å from a 4-fold site of Si, with 3 N at 1.38 to 1.47 Å. One Hf lies 0.53 Å from a 4-fold site of Si, with 5 N at 2.01 to 2.32 Å. Those two atoms are 2.97 Å apart.", "point_group": "C1, but within 0.15 Å of Cs", "atoms_Å": {"C#1": "0.000 0.000 0.000", "N#2": "0.902 -1.043 -0.004", "N#3": "-0.557 0.411 1.297", "N#4": "-0.570 0.395 -1.297", "Hf#5": "0.243 -2.956 -0.013"}, "largest_force_left_eV/Å": 0.009}, "electrons_in_r²SCAN": {"net_spin_μB": 1, "moments_in_the_atoms'_spheres_μB": {"C#1": 0.46, "Hf#5": 0.08}, "least_gap_within_one_spin_at_the_k_point_eV": 2.0, "energies_of_other_net_spins_above_it_unrelaxed_eV": {"3 μB": 4.24}}, "top_of_the_host's_phonon_bands_in_r²SCAN": "1121 cm⁻¹, from the force constants of a perfect cell of 168 sites. Those lack the long-range field of the longest longitudinal optical waves, which may lie higher, or in a gap. Without that field a gap among the optical bands can also close, and a mode in it then isn't listed.", "local_modes": [{"r²SCAN_wavenumber_cm⁻¹": 1267, "degeneracy": 1, "lies": "13% above the host's phonon bands", "motion": "It mainly stretches N#2–C#1.", "shares_of_its_kinetic_energy": {"C#1": 0.55, "N#2": 0.4}, "moves_for_a_longest_of_1": {"C#1": "-0.66 0.75 0.00", "N#2": "0.56 -0.55 0.00", "N#3": "0.06 -0.08 -0.01", "N#4": "0.06 -0.08 0.01"}, "changes_of_bonds_with_those_moves": {"C#1–N#2": 1.78, "C#1–N#3": -0.52, "C#1–N#4": -0.52}, "direction_of_C#1's_move": "90° from the c axis", "isotopes_in_r²SCAN": [{"change": "¹³C in place of ¹²C at C#1", "wavenumber_cm⁻¹": 1240, "shift_cm⁻¹": -26.7}, {"change": "¹⁵N in place of ¹⁴N at N#2", "wavenumber_cm⁻¹": 1250, "shift_cm⁻¹": -16.4}], "by_method_cm⁻¹": {"r²SCAN": 1267, "HSE06": 1294, "PBEsol": 1279, "RPBE": 1263}, "methods'_range_as_%_of_their_mean": 2.4}], "light_atoms_in_r²SCAN": [{"atom": "C#1", "neighbours_Å": {"N#2": 1.379, "N#3": 1.47, "N#4": 1.471}, "principal_axes": [{"axis": "-0.68 0.73 0.00", "force_constant_eV/Å²": 47.7, "own_wavenumber_cm⁻¹": 1040, "quartiles_cm⁻¹": [720, 1270, 1270]}, {"axis": "-0.01 -0.01 -1.00", "force_constant_eV/Å²": 32.0, "own_wavenumber_cm⁻¹": 852, "quartiles_cm⁻¹": [650, 940, 1020]}, {"axis": "0.73 0.68 -0.01", "force_constant_eV/Å²": 8.26, "own_wavenumber_cm⁻¹": 433, "quartiles_cm⁻¹": [390, 420, 470]}]}], "bonds_by_method_Å": {"C#1–N#2": {"r²SCAN": 1.379, "HSE06": 1.379, "PBEsol": 1.375, "RPBE": 1.38}}, "host_crystal": {"primitive_cell_Å": ["0.0000 0.0000 -2.9061", "3.8027 -6.5865 0.0000", "-7.6055 0.0000 0.0000"], "supercell_matrices": {"84 sites": [[2, 1, 0], [2, -1, -1], [-2, 0, -1]]}}, "run_times": ["r²SCAN relaxation, force constants and local modes, in VASP, in the small cell (84 atoms): 1,233 s on 16 vCPUs (AMD EPYC).", "HSE06 relaxation and displacements, in VASP, in the small cell (84 atoms): 1,127 s on 32 vCPUs (AMD EPYC).", "PBEsol relaxation and displacements, in VASP, in the small cell (84 atoms): 781 s on 16 vCPUs (AMD EPYC).", "RPBE relaxation and displacements, in VASP, in the small cell (84 atoms): 802 s on 16 vCPUs (AMD EPYC).", "r²SCAN single point at another spin, in VASP, in the small cell (84 atoms): 153 s on 16 vCPUs (AMD EPYC)."]}